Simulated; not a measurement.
{"material": "Pnma LaScO₃(001) on Fm-3m SrF₂(110)", "family": "junctions of semiconductors and insulators", "design": {"substrate": "SrF2", "film": "LaScO3", "fit": 1}, "method": "One abrupt interface between two stoichiometric slabs in vacuum, at 0 K, with the film strained to the substrate. Indices are on the axes of each space group's standard setting. Each crystal was relaxed beforehand in r²SCAN+rVV10 in VASP. The learned potential PET-MAD ranked its faces and endings, and with D3 chose the arrangement, and but for magnetic metals and some other magnets set the film's thinning and inner displacements and each slab's far face, which DFT holds as they are. r²SCAN+rVV10 in our DFT code (PAW, 480 eV, dipole correction) relaxed up to 6 Å on each side of the interface, and the same atoms of each slab alone, for up to three pairs of endings. The values are those of the pair with the highest work of separation less the cost of its two cuts, which is the potential's less what the bare slabs gain in DFT. Band edges are those of the unstrained bulk crystals in HSE06, plus any spin–orbit shift from r²SCAN in VASP, lined up by the atoms' potentials in each slab's middle, and followed to the interface along any field there.", "check_against_measurements": {"summary": "The valence offsets were compared with published measurements on 103 pairs, whatever face was measured, and the conduction offsets on 40, many of them derived from measured gaps. They were 0.91 and 0.93 eV off (root mean square). Half of the valence offsets were within 0.38 eV, but 19 missed by over 1 eV, and the worst by 3.9 eV. Sorted afterwards, those with a face that is said to be made neutral by a partly filled plane, or with a warning of a field, did no better than predicting no change, and those with a gap of over 6 eV were about 1.2 eV off. The work and the dipole are unchecked. About a fifth of the library was added after this comparison: most of its magnets, ordered alloys and semimetals, every crystal of over 24 atoms, and those with Pr, Nd or a noble gas.", "properties": {"valence offset": {"bar": "missed, with a mean error in a change of 0.92 eV, against a bar of 0.35 and 1.76 for predicting no change", "least_change_taken_as_resolved": "0.95 eV"}, "conduction offset": {"bar": "missed, with a mean error in a change of 0.70 eV, against a bar of 0.35 and 1.42 for predicting no change", "least_change_taken_as_resolved": "0.95 eV"}}}, "known_limit": "Our DFT code often warns that a k-mesh, which is shifted off Γ, lacks the crystal's symmetry. For 107 bulk crystals with that warning, the HSE06 gaps were within 0.1 eV of VASP's. Its effect on the slabs is untested.", "warnings": ["Nothing tests how far the two crystals would react in time, or whether this interface could be grown. Other faces, endings or oxygen contents can give very different values."], "substrate": {"formula": "SrF2", "space_group": "Fm-3m", "lattice_lengths_A": [5.774, 5.774, 5.774], "face": "(110)", "cells_in_the_ending": 1, "outer_planes_before_relaxing": "SrF₂, SrF₂ at 2.0 Å", "on_the_relaxed_bare_face": "each element's outermost atom lies at a depth of 0.0 Å for F and 0.1 Å for Sr", "hse06_gap_eV": 9.07, "r2scan_rvv10_gap_without_spin_orbit_coupling_eV": 7.5, "spin_orbit_coupling_included": true, "bare_ionisation_energy_eV": 8.59, "bare_electron_affinity_eV": -0.48}, "film": {"formula": "LaScO3", "space_group": "Pnma", "lattice_lengths_A": [5.786, 8.083, 5.672], "face": "(001)", "cells_in_the_ending": 1, "outer_planes_before_relaxing": "O₂, O at 0.6 Å, La₂Sc₂ at 1.2 Å, O at 1.7 Å", "on_the_relaxed_bare_face": "each element's outermost atom lies at a depth of 0.0 Å for O, 0.8 Å for La and 0.9 Å for Sc", "note": "The lattice lengths are the unstrained crystal's, and the bare levels the strained film's.", "hse06_gap_eV": 5.84, "r2scan_rvv10_gap_without_spin_orbit_coupling_eV": 4.51, "spin_orbit_coupling_included": true, "bare_ionisation_energy_eV": 6.6, "bare_electron_affinity_eV": 0.76}, "fit": "1 cell of LaScO₃(001) on 2 of SrF₂(110), with [100] along [001], in 47.1 Å² and 124 atoms; the film is strained by +1.0% and −0.2% in the plane and −0.2% along its normal", "values": {"valence_offset_eV": 3.0, "conduction_offset_eV": -0.24, "work_of_separation_J_per_m2": 0.98, "shortest_distance_across_A": 2.4, "interface_dipole_eV": 1.01, "alignment": "straddling (type I), with the lower conduction edge in LaScO₃ and the higher valence edge in LaScO₃"}, "standard_errors": {}, "definitions": {"valence_offset_eV": "The film's valence edge less the substrate's.", "conduction_offset_eV": "The film's conduction edge less the substrate's.", "work_of_separation_J_per_m2": "The energy to part the interface into two relaxed slabs, with the film still strained.", "shortest_distance_across_A": "The shortest distance between an atom of the substrate and one of the film.", "interface_dipole_eV": "How far joining raises the film's levels against the substrate's, from where a common vacuum level puts them."}, "search": ["the learned potential PET-MAD, with D3's dispersion, relaxed 32 placings of 2 pairs of endings, and has a work of separation of 1.09 J/m² for this one", "SrF₂ ends, before relaxing and in one cell of its face, in SrF₂, SrF₂ at 2.0 Å", "LaScO₃ ends, before relaxing and in one cell of its face, in O₂, O at 0.6 Å, La₂Sc₂ at 1.2 Å, O at 1.7 Å"], "other_endings": ["in the same DFT with LaScO₃ ending in O, O at 0.5 Å, O at 1.1 Å, La₂Sc₂ at 1.7 Å (the cut goes through a plane of O₂, and leaves it partly filled, with O), which ranks 0.06 J/m² behind: valence offset +3.53 eV, conduction offset +0.30 eV, dipole +1.94 eV and work of separation 1.01 J/m², with a bare ionisation energy of 6.99 eV for LaScO₃ and Sc–F nearest across (its joined cell's furthest atom, of F, moved 2.16 Å; less sure, for a rearranged joined cell and a rearranged bare slab)"], "bonding": "shortest distance across 2.40 Å (O–Sr, the film's atom first); contacts within 1.17 times their covalent radii and 0.7 Å of both atoms' shortest: O–Sr 4.2 per nm² at 2.40 Å, La–F 4.2 per nm² at 2.49–2.82 Å", "structure": {"cell_A": [[0.0, 5.774, 0.0], [-8.165, 0.0, 0.0], [0.0, 0.0, 50.4]], "symbols": "Sr F F Sr F F Sr F F Sr F F Sr F F Sr F F Sr F F Sr F F Sr F F Sr F F Sr F F Sr F F Sr F F Sr F F Sr F F Sr F F Sr F F Sr F F O O O La Sc Sc La O O O O O O La Sc Sc La O O O O O O La Sc Sc La O O O O O O La Sc Sc La O O O O O O La Sc Sc La O O O O O O La Sc Sc La O O O O O O La Sc Sc La O O O", "substrate_atoms": 54, "positions_from_the_learned_potential_A": [[-4.08, 5.77, 6.71], [-2.04, 1.35, 6.58], [-2.04, 4.42, 6.57], [-2.04, 2.89, 8.53], [-4.08, 4.33, 8.62], [-4.08, 1.45, 8.62], [-4.08, 0.0, 10.66], [-2.04, 1.45, 10.62], [-2.04, 4.33, 10.62], [-2.04, 2.89, 12.68], [-4.08, 4.33, 12.68], [-4.08, 1.44, 12.68], [-4.08, 0.0, 14.72], [-2.04, 1.44, 14.72], [-2.04, 4.33, 14.72], [-2.04, 2.89, 16.76], [-4.08, 4.33, 16.76], [-4.08, 1.44, 16.76], [-4.09, 0.0, 18.77], [-2.04, 1.44, 18.82], [-2.04, 4.33, 18.83], [-2.04, 2.85, 20.85], [-4.06, 4.31, 20.89], [-4.1, 1.48, 20.77], [-4.12, 0.05, 22.76], [-2.04, 1.31, 22.72], [-2.03, 4.37, 23.39], [-0.0, 5.77, 6.71], [-6.12, 1.35, 6.58], [-6.12, 4.42, 6.57], [-6.13, 2.89, 8.53], [-8.16, 4.33, 8.62], [-8.16, 1.45, 8.62], [-0.0, 0.0, 10.66], [-6.12, 1.45, 10.62], [-6.12, 4.33, 10.62], [-6.12, 2.89, 12.68], [0.0, 4.33, 12.68], [0.0, 1.44, 12.68], [0.0, 0.0, 14.72], [-6.12, 1.44, 14.72], [-6.12, 4.33, 14.72], [-6.12, 2.89, 16.76], [0.0, 4.33, 16.76], [0.0, 1.44, 16.76], [-8.16, 0.0, 18.77], [-6.12, 1.45, 18.81], [-6.12, 4.34, 18.85], [-6.12, 2.89, 20.9], [-0.02, 4.31, 20.89], [-8.14, 1.48, 20.77], [-8.13, 0.05, 22.76], [-6.12, 1.4, 22.82], [-6.12, 4.31, 23.22], [-0.11, 3.81, 43.83], [-3.94, 3.81, 43.83], [-6.11, 1.96, 43.34], [-2.03, 4.82, 43.02], [-4.11, 1.99, 42.92], [-8.11, 1.99, 42.92], [-6.11, 4.52, 43.08], [-2.03, 1.55, 42.77], [-7.74, 0.13, 41.84], [-4.48, 0.13, 41.83], [-7.83, 2.91, 41.19], [-4.39, 2.91, 41.19], [-2.03, 4.47, 40.73], [-6.11, 1.52, 40.26], [-4.07, 4.71, 40.17], [-8.15, 4.71, 40.17], [-2.03, 2.05, 40.09], [-6.11, 4.88, 39.62], [-0.45, 0.6, 39.0], [-3.6, 0.6, 38.99], [-0.42, 3.5, 38.5], [-3.62, 3.5, 38.51], [-6.11, 2.0, 37.91], [-2.02, 4.93, 37.42], [-4.07, 1.8, 37.34], [-8.15, 1.8, 37.35], [-6.12, 4.44, 37.28], [-2.02, 1.59, 36.78], [-7.72, 0.1, 36.19], [-4.52, 0.11, 36.18], [-7.72, 2.98, 35.67], [-4.51, 2.99, 35.67], [-2.03, 4.48, 35.08], [-6.11, 1.55, 34.58], [-4.07, 4.69, 34.51], [-8.15, 4.69, 34.51], [-2.02, 2.05, 34.44], [-6.11, 4.88, 33.95], [-0.42, 0.62, 33.36], [-3.62, 0.61, 33.35], [-0.42, 3.5, 32.84], [-3.62, 3.5, 32.85], [-6.11, 2.0, 32.25], [-2.02, 4.93, 31.75], [-4.07, 1.8, 31.68], [-8.15, 1.8, 31.69], [-6.12, 4.44, 31.62], [-2.02, 1.59, 31.12], [-7.72, 0.1, 30.53], [-4.52, 0.11, 30.52], [-7.71, 3.02, 30.04], [-4.52, 3.03, 30.04], [-2.03, 4.5, 29.39], [-6.11, 1.55, 28.95], [-4.09, 4.69, 28.84], [-8.14, 4.69, 28.84], [-2.03, 2.1, 28.77], [-6.11, 4.88, 28.27], [-0.2, 0.79, 27.95], [-3.86, 0.79, 27.94], [-0.39, 3.56, 27.11], [-3.67, 3.55, 27.12], [-6.11, 2.08, 26.37], [-2.03, 4.81, 25.78], [-4.04, 1.66, 26.21], [-0.02, 1.66, 26.21], [-6.12, 4.51, 25.91], [-2.03, 1.54, 25.91], [-8.0, 5.69, 25.17], [-4.24, 5.69, 25.18]], "relaxed_positions_A": [[-4.08, 5.77, 6.71], [-2.04, 1.35, 6.58], [-2.04, 4.42, 6.57], [-2.04, 2.89, 8.53], [-4.08, 4.33, 8.62], [-4.08, 1.45, 8.62], [-4.08, 0.0, 10.66], [-2.04, 1.45, 10.62], [-2.04, 4.33, 10.62], [-2.04, 2.89, 12.68], [-4.08, 4.33, 12.68], [-4.08, 1.44, 12.68], [-4.08, 0.0, 14.72], [-2.04, 1.44, 14.72], [-2.04, 4.33, 14.72], [-2.04, 2.89, 16.76], [-4.08, 4.33, 16.76], [-4.08, 1.44, 16.76], [-4.08, 0.01, 18.78], [-2.04, 1.45, 18.8], [-2.04, 4.33, 18.81], [-2.04, 2.87, 20.87], [-4.05, 4.32, 20.86], [-4.1, 1.49, 20.75], [-4.12, 0.04, 22.76], [-2.04, 1.29, 22.67], [-2.04, 4.34, 23.35], [-0.0, 5.77, 6.71], [-6.12, 1.35, 6.58], [-6.12, 4.42, 6.57], [-6.13, 2.89, 8.53], [-8.16, 4.33, 8.62], [-8.16, 1.45, 8.62], [-0.0, 0.0, 10.66], [-6.12, 1.45, 10.62], [-6.12, 4.33, 10.62], [-6.12, 2.89, 12.68], [0.0, 4.33, 12.68], [0.0, 1.44, 12.68], [0.0, 0.0, 14.72], [-6.12, 1.44, 14.72], [-6.12, 4.33, 14.72], [-6.12, 2.89, 16.76], [0.0, 4.33, 16.76], [0.0, 1.44, 16.76], [-8.16, 0.01, 18.78], [-6.12, 1.45, 18.79], [-6.12, 4.34, 18.82], [-6.12, 2.9, 20.9], [-0.02, 4.32, 20.86], [-8.14, 1.49, 20.75], [-8.12, 0.04, 22.76], [-6.12, 1.38, 22.76], [-6.12, 4.29, 23.13], [-0.12, 3.79, 43.83], [-3.94, 3.79, 43.83], [-6.11, 1.94, 43.34], [-2.03, 4.8, 43.03], [-4.11, 1.97, 42.92], [-8.11, 1.97, 42.93], [-6.11, 4.51, 43.08], [-2.03, 1.53, 42.77], [-7.74, 0.11, 41.84], [-4.49, 0.11, 41.84], [-7.83, 2.89, 41.2], [-4.39, 2.9, 41.2], [-2.03, 4.45, 40.73], [-6.11, 1.51, 40.26], [-4.07, 4.69, 40.17], [-8.15, 4.69, 40.17], [-2.03, 2.04, 40.1], [-6.11, 4.86, 39.62], [-0.46, 0.58, 39.0], [-3.6, 0.58, 38.99], [-0.42, 3.48, 38.51], [-3.63, 3.48, 38.51], [-6.12, 1.98, 37.91], [-2.03, 4.91, 37.42], [-4.07, 1.78, 37.35], [-8.15, 1.78, 37.35], [-6.12, 4.42, 37.28], [-2.03, 1.58, 36.79], [-7.72, 0.08, 36.19], [-4.53, 0.09, 36.19], [-7.72, 2.97, 35.67], [-4.52, 2.97, 35.68], [-2.03, 4.47, 35.08], [-6.12, 1.54, 34.59], [-4.07, 4.67, 34.52], [-8.16, 4.67, 34.52], [-2.02, 2.03, 34.45], [-6.12, 4.86, 33.96], [-0.42, 0.6, 33.36], [-3.62, 0.59, 33.35], [-0.42, 3.48, 32.85], [-3.63, 3.48, 32.85], [-6.12, 1.98, 32.25], [-2.03, 4.91, 31.76], [-4.07, 1.78, 31.69], [-8.15, 1.78, 31.69], [-6.12, 4.42, 31.62], [-2.03, 1.58, 31.13], [-7.72, 0.08, 30.53], [-4.53, 0.09, 30.53], [-7.74, 3.0, 30.03], [-4.49, 3.0, 30.03], [-2.03, 4.51, 29.36], [-6.11, 1.53, 28.95], [-4.08, 4.67, 28.84], [-8.15, 4.67, 28.84], [-2.03, 2.08, 28.79], [-6.12, 4.85, 28.28], [-0.21, 0.77, 27.93], [-3.85, 0.77, 27.92], [-0.37, 3.55, 27.09], [-3.7, 3.55, 27.09], [-6.12, 2.05, 26.36], [-2.03, 4.81, 25.79], [-4.04, 1.65, 26.2], [-0.02, 1.65, 26.19], [-6.12, 4.5, 25.94], [-2.03, 1.55, 25.89], [-7.99, 5.68, 25.15], [-4.24, 5.68, 25.15]], "largest_force_eV_per_A": 0.026}, "run_times": ["structure search with the learned potential PET-MAD and D3 (124 atoms): 374 s on 16 vCPUs (AMD EPYC).", "r²SCAN+rVV10 potentials and edges of a bulk crystal in our DFT code, 2 runs (3 to 20 atoms): 8 to 11 s each on 16 vCPUs (AMD EPYC, Intel Xeon).", "HSE06 band edges of a bulk crystal in our DFT code (3 atoms): 9 s on 16 vCPUs (Intel Xeon).", "HSE06 band edges of a bulk crystal in our DFT code (20 atoms): 10 s on 60 vCPUs (AMD EPYC).", "r²SCAN+rVV10 relaxation of a slab in our DFT code, 6 runs (54 to 124 atoms): 43 to 1,052 s each on 16 vCPUs (Intel Xeon).", "r²SCAN+rVV10 single point of a slab in our DFT code, 5 runs (54 to 124 atoms): 45 to 349 s each on 16 vCPUs (Intel Xeon)."]}